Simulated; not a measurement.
{"formula": "Sr3AtO7", "space_group": "Cm", "property": "effective masses", "method": {"name": "r²SCAN without spin–orbit coupling or phonons, as the bare bands' conductivity masses, averaged over each edge's carriers at 300 K", "program": "The DFT code and BoltzTraP2 26.3.1"}, "notes": ["A carrier's mass is the harmonic mean over directions.", "The distance to the next band is the least at one k-point, among the states within 0.1 eV of the edge.", "A density-of-states mass is that of one band with both spins which would hold as many carriers.", "Spin–orbit coupling on its heavy atoms can change the masses markedly.", "The moments are held in their order, which a real crystal may have lost at 300 K. Another order, even of nearly the same energy, can halve or double a heavy mass.", "Coordinates of k are in the reciprocal axes of the conventional cell.", "The remaining notes are on the crystal's structure and ground state.", "Nearly all the compounds of At from which the hull is built are copies of like elements' compounds, so a missing competing phase is likelier than usual.", "Spin–orbit coupling, left out unless a result names it, is strong in At. In our r²SCAN tests it raised four astatides' formation energies by 0.2 eV per At atom, lowered KAtF₄'s by as much, and narrowed the astatides' gaps by up to 0.9 eV.", "Where the moments lie on non-metals, the gap in r²SCAN can be far narrower than a hybrid functional's.", "r²SCAN can choose the wrong magnetic order, or give one to a crystal that really has none."], "caution": "Some of these results are doubtful; see the notes after them.", "values": {"electron_mass_mₑ": 0.63, "electron_masses_by_direction_mₑ": {"at 18° from the normal to the ab plane": 0.5, "along b": 0.67, "at 18° from a": 0.78}, "electron_density_of_states_mass_mₑ": 0.38, "effective_density_of_conduction_states_at_300_K_per_cm3": 6e+18, "conduction_bottom_at": "Γ", "distance_to_the_next_conduction_band_of_its_spin_eV": 0.62, "distance_to_the_conduction_bottom_of_the_other_spin_eV": 0.11, "hole_mass_mₑ": 5.0, "hole_masses_by_direction_mₑ": {"at 12° from the normal to the bc plane": 3.6, "along b": 4.5, "at 12° from c": 9.5}, "hole_density_of_states_mass_mₑ": 2.9, "effective_density_of_valence_states_at_300_K_per_cm3": 1.3e+20, "valence_top_at": "zone-boundary point k = (0, 0, 0.5)", "distance_to_the_next_valence_band_of_its_spin_eV": 0.17, "distance_to_the_valence_top_of_the_other_spin_eV": 0.1}, "structure": {"cell": {"a": 8.293, "b": 8.046, "c": 6.388, "beta": 122.75}, "sites": [["Sr", "2a", 0, 0, 0], ["Sr", "4b", 0.0015, 0.2796, 0.5124], ["At", "2a", 0.4974, 0, 0.0088], ["O", "2a", 0.3427, 0, 0.1664], ["O", "2a", 0.6607, 0, 0.8622], ["O", "2a", 0.9847, 0, 0.6112], ["O", "4b", 0.149, 0.3143, 0.2453], ["O", "4b", 0.3435, 0.179, 0.7646]], "relaxed_in": "r²SCAN", "starting_structure": "a guess, made by putting other elements into another crystal's structure, with its cell estimated from like compounds, by learned potentials and a fit to DFT's volumes"}, "ground_state": {"method": "r²SCAN", "program": "dft", "energy_above_hull_meV_per_atom": 110, "magnetic_order": "ferromagnetic", "kind_of_order_is_decided_in_this_method": false}, "notes_on_the_results": {"notes": ["The gap of these bands, 1.03 eV, is well under HSE06's, 2.12, so their edges may be other states than the real ones, or have other shapes.", "The remaining notes are on the crystal's structure and ground state.", "The magnetic order is undecided, since the lowest states are too close to rank with confidence.", "The gap depends on the order: in r²SCAN and on the same k-points, another state, with opposed spins and no net moment, has a gap that is 0.08 eV wider."], "on_the_method": {"known_error": "We have no test on magnets or on bands as narrow as its holes', whose masses depend strongly on the functional, and whose real carriers often hop as small polarons."}}, "run_times": {"this_property": ["r²SCAN single point with band energies, 6 runs (11 atoms, 256 k-points, spin-polarised): from 18 s (bands at 5 k-points) to 2.0 min (bands at 132 k-points) on 16 vCPUs, summing to 8.8 min.", "BoltzTraP2, band interpolation and Boltzmann transport (11 atoms, 8 bands, 481 irreducible k-points): 30 s on 4 vCPUs (AMD EPYC).", "Together these used 2.4 vCPU-hours."]}}